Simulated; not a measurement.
{"formula": "FrPtP", "space_group": "P2_1/c", "property": "orbital make-up of the electronic states", "method": {"name": "r²SCAN+rVV10, with Löwdin's projections of the states", "program": "our DFT code", "known_error": "In our tests on 61 crystals, our DFT code and VASP agreed within 0.05 eV on a centre and 1 point on a share nine times in ten, but another choice of orbitals often changes a share by 10 to 60% of itself, and typically moves a centre by 0.1 eV, or by 0.3 for an early metal's d and 0.7 for a metal's p."}, "notes": ["Our DFT code projects the states on free atoms' orbitals, made orthogonal by Löwdin's method, and our own script averages over energy, so counts and shares are approximate.", "A shell's centre is the mean energy of the middle 80% of its filled states, over all its element's atoms, and its marks are the means around their 10% and 90% points. Its count includes its share of the bonds, so a formally empty shell has one too.", "Energies are from the Fermi level, and states are counted down to −12 eV, or −17 for P 3p. A shell may have gaps between its marks, so its centre is a mean and needn't be a level. Weight in a distant band can pull a mark far out, and the centre too.", "Densities of states are of both spins, and are converged to about 5%, except beside narrow peaks and in dips. Those at the Fermi level are averaged over about 0.1 eV, so beside a steep edge they take in its tail.", "The empty d shell of Fr isn't projected on, though those of Ca, Sr and Ba are. So the other atoms' figures take in part of that weight, and can read up to about a fifth higher than they would beside one of those three.", "The rest of the states lies in shells that aren't named, such as most elements' outer s, or in no orbital, as between the atoms. Most metals' empty p shells aren't projected on, so their neighbours' counts and shares take in part of that weight.", "These states are calculated without spin–orbit coupling, which would split Pt 5d.", "The remaining notes are on the crystal's structure and ground state.", "Nearly all the compounds of Fr from which the hull is built are copies of like elements' compounds, so a missing competing phase is likelier than usual."], "structure": {"cell": {"a": 7.477, "b": 6.768, "c": 7.482, "beta": 114.1}, "sites": [["Fr", "4e", 0.1484, 0.132, 0.3674], ["Pt", "4e", 0.4464, 0.6245, 0.3373], ["P", "4e", 0.345, 0.6466, 0.5912]], "relaxed_in": "r²SCAN+rVV10", "starting_structure": "a guess, made by putting other elements into another crystal's structure, with its cell estimated from like compounds, by learned potentials and a fit to DFT's volumes"}, "values": {"filled_shells": {"Pt 5d": {"electrons_per_atom": 9.0, "centre_eV": -3.43, "lower_mark_eV": -6.0, "upper_mark_eV": -1.7}, "P 3p": {"electrons_per_atom": 3.9, "centre_eV": -3.27, "lower_mark_eV": -6.4, "upper_mark_eV": -0.5}}, "states_at_the_fermi_level_per_eV_per_atom": 0.18, "mean_states_per_eV_per_atom_in_ranges_from_the_fermi_level": {"−1.5 to 0 eV": 0.48, "−0.3 to 0 eV": 0.47, "0 to 0.3 eV": 0.11, "0 to 1.5 eV": 0.24}, "shares_at_the_fermi_level_percent": {"P 3p": 57, "Pt 5d": 29, "the rest": 14}, "states_at_the_fermi_level_per_eV_per_atom_of_its_element": {"Pt 5d": 0.16, "P 3p": 0.3}}, "ground_state": {"method": "r²SCAN+rVV10", "program": "our DFT code", "energy_above_hull_meV_per_atom": 0, "magnetic_order": "none"}, "notes_on_the_results": {"notes": ["Within 1.5 eV of the Fermi level the density of states, per eV and atom and averaged over about 0.1 eV, is highest (0.60) at −1.20 eV. It stays above half of that from −1.38 to −0.08 eV. Within 1.5 eV of the Fermi level it is lowest (0.11) at +0.10 eV."]}, "run_times": {"this_property": ["Our DFT code, r²SCAN+rVV10 single point with density of states (12 atoms, 150 k-points, 10×10×10 k-mesh for the density of states): 2.4 min on 16 vCPUs (Intel Xeon)."]}}